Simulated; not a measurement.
{"formula": "La3PSe2", "space_group": "C2/m", "property": "plasma frequency and Fermi velocity", "method": {"name": "r²SCAN+rVV10", "program": "The DFT code and BoltzTraP2 26.3.1", "known_error": "In our tests on 28 metals, its plasma frequencies missed the measured ones by 13% in the median and were mostly too high, most of all in the magnets Fe and FeSn, at 1.7 and 2.6 times the measured."}, "notes": ["BoltzTraP2 interpolated the bands from 1241 irreducible k-points. The sums over the Fermi surface are at 300 K, without spin–orbit coupling. The plasma frequency is Drude's, unscreened. All electrons are taken to have one mean free path λ, which isn't calculated. Correlations that make electrons heavier are left out."], "caution": "The crystal's structure or ground state is in some doubt; see the notes after the results.", "structure": {"cell": {"a": 7.415, "b": 12.847, "c": 7.463, "beta": 109.37}, "sites": [["La", "4i", 0.2639, 0, 0.7628], ["La", "8j", 0.249, 0.3285, 0.762], ["P", "4g", 0, 0.3331, 0], ["Se", "2a", 0, 0, 0], ["Se", "2d", 0, 0.5, 0.5], ["Se", "4h", 0, 0.1642, 0.5]], "relaxed_in": "r²SCAN+rVV10", "starting_structure": "a guess, made by putting other elements into another crystal's structure, and relaxing or resizing it with learned potentials"}, "values": {"plasma_frequency_eV": 3.9, "rms_fermi_velocity_1e5_m_per_s": 6.12, "resistivity_times_mean_free_path_1e-16_ohm_m2": 20.7, "lowest_plasma_frequency_eV": 3.64, "highest_plasma_frequency_eV": 4.04, "resistivity_times_mean_free_path_along_best_axis_1e-16_ohm_m2": 19.1, "resistivity_times_mean_free_path_along_worst_axis_1e-16_ohm_m2": 23.3}, "ground_state": {"method": "r²SCAN+rVV10", "program": "dft", "energy_above_hull_meV_per_atom": 0, "magnetic_order": "none"}, "notes_on_the_results": {"notes": ["The plasma frequency is 4.04 eV along b, 4.00 at 2° from a and 3.64 at 2° from the normal to the ab plane, with a root mean square of 3.90. On their own k-mesh, these sums have 0.43 states per eV and atom at the Fermi level.", "The resistivity times λ is 19.1 × 10⁻¹⁶ Ω m² along b, 20.1 at 9° from the normal to the bc plane and 23.3 at 9° from c, with a harmonic mean of 20.7.", "The remaining notes are on the crystal's structure and ground state.", "Learned potentials relaxed some other structures of this formula and put them higher, and DFT didn't calculate them, so one may still be lower."]}, "run_times": {"this_property": ["r²SCAN+rVV10 single point with band energies, 7 runs (12 atoms, 135 k-points): from 16 s (bands at 77 k-points) to 93 s (bands at 1,241 k-points) on 16 vCPUs (AMD EPYC), summing to 4.4 min.", "BoltzTraP2, band interpolation and Boltzmann transport, 4 runs (12 atoms, 6 bands): from 5 s (77 irreducible k-points) to 13 s (1,241 irreducible k-points) on 4 vCPUs (AMD EPYC), summing to 29 s.", "Together these used 73 vCPU-minutes."]}}